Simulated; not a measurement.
{"formula": "Sr2AuGa7", "space_group": "P4mm", "property": "Bader charges", "method": {"name": "r²SCAN, with Bader's analysis of the density", "program": "our DFT code", "known_error": "In our tests on over 100 crystals, our DFT code's and VASP's mean charges of an element differed by 0.01 e in the median, and by about 0.3 e at most, in perchlorates, where our DFT code's match a calculation with all the electrons."}, "notes": ["Sites are numbered by element in the order of the structure's list, and are given only where an element's atoms differ by 0.05 e or more.", "A Bader charge is not an oxidation state: in a salt it's usually smaller, and in an alloy it also counts how the atoms share the space.", "Our own script averages the atoms' charges, and gives any maximum of the density on a bond between two like atoms of a non-metal or metalloid to those atoms.", "Electrons between the atoms, as in an electride, count as an atom's unless the density has a maximum there.", "The values leave out spin–orbit coupling."], "structure": {"cell": {"a": 4.364, "c": 11.019}, "sites": [["Sr", "1a", 0, 0, 0], ["Sr", "1b", 0.5, 0.5, 0.5017], ["Au", "1a", 0, 0, 0.3814], ["Ga", "1a", 0, 0, 0.6148], ["Ga", "1b", 0.5, 0.5, 0.113], ["Ga", "1b", 0.5, 0.5, 0.8831], ["Ga", "2c", 0.5, 0, 0.2485], ["Ga", "2c", 0.5, 0, 0.7507]], "relaxed_in": "r²SCAN", "starting_structure": "a guess, made by putting other elements into another crystal's structure, and relaxing or resizing it with learned potentials"}, "values": {"mean_charges_e": {"Sr": 1.39, "Au": -1.23, "Ga": -0.22}, "charges_of_unlike_sites_e": {"Ga1": -0.26, "Ga2": -0.52, "Ga3": -0.47, "Ga4": 0.09, "Ga5": -0.23}, "mean_basin_volumes_Å3": {"Sr": 19.1, "Au": 27.8, "Ga": 20.6}}, "ground_state": {"method": "r²SCAN", "program": "our DFT code", "energy_above_hull_meV_per_atom": 1, "magnetic_order": "none"}, "run_times": {"this_property": ["Our DFT code, r²SCAN single point with Bader charges (10 atoms, 384 k-points): 39 s on 4 vCPUs (AMD EPYC)."]}}